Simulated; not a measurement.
{"material": "Im-3m W(110) on P6₃mc InN(10-10)", "family": "metals on semiconductors and insulators", "design": {"substrate": "InN", "film": "W", "fit": 1}, "method": "One abrupt interface between two stoichiometric slabs in vacuum, at 0 K, with the film strained to the substrate. Indices are on the axes of each space group's standard setting. Each crystal was relaxed beforehand in r²SCAN+rVV10 in VASP. The learned potential PET-MAD ranked its faces and endings, and with D3 chose the arrangement, and but for magnetic metals and some other magnets set the film's thinning and inner displacements and each slab's far face, which DFT holds as they are. r²SCAN+rVV10 in our DFT code (PAW, 480 eV, dipole correction) relaxed up to 6 Å on each side of the interface, and the same atoms of each slab alone, for up to three pairs of endings. The values are those of the pair with the highest work of separation less the cost of its two cuts, which is the potential's less what the bare slabs gain in DFT. Band edges are those of the unstrained bulk crystals in HSE06, plus any spin–orbit shift from r²SCAN in VASP, lined up by the atoms' potentials in each slab's middle, and followed to the interface along any field there.", "check_against_measurements": {"summary": "The barriers were compared with published measurements on 249 pairs, whatever face was measured and with a pair's two barriers related by its measured gap, and were 0.45 eV off for electrons and 0.53 for holes (root mean square), with the largest misses on wide gaps. Their differences between two substrates under one metal beat predicting none, though for electrons only narrowly without the gaps of over 5 eV, but those between two metals on one substrate didn't: they were 0.44 eV off against 0.38, though 70% of those measured at 0.2 eV or more had the right sign. The works were compared with those of 62 pairs, mostly from liquid drops on ceramics or glass and then raised by 28% (the median by which the solid metals' calculated surface energies exceed their liquids' measured surface tensions), and were 0.76 J/m² too high on average, most of all on nitrides, SiC and diamond, and their differences were worse than predicting none (1.04 against 0.54 J/m²). The dipole is unchecked. Where two metals' barriers were calculated to differ by 0.65 eV or more, the measured difference was typically a third of that, so a ranking of metals is the calculation's, and may not hold in real contacts. The 25 electron barriers that were calculated at 0.6 eV or less, with 1.5 eV or more for holes, were 0.5 eV too low on average. About a fifth of the library was added after this comparison: most of its magnets, ordered alloys and semimetals, every crystal of over 24 atoms, and those with Pr, Nd or a noble gas. Eleven electron barriers with those metals, seven of them Cr's, were then 0.77 eV off, or 0.43 without Cr on BN, which was 2.2 eV too low. Three more were stopped unfinished.", "properties": {"electron barrier": {"bar": "missed, with an error in a change of substrate of 0.63 eV, against a bar of 0.40 and 1.31 for predicting no change", "least_change_taken_as_resolved": "0.65 eV"}, "hole barrier": {"bar": "missed, with an error in a change of substrate of 0.80 eV, against a bar of 0.40 and 1.71 for predicting no change", "least_change_taken_as_resolved": "0.8 eV"}}, "failed": {"a barrier's change between two metals on one substrate": "an error of 0.44 eV, against a bar of 0.40 and 0.38 for predicting no change", "work of separation": "an error in a change of 1.04 J/m², against a bar of 0.45 and 0.54 for predicting no change"}}, "warnings": ["Nothing tests how far the two crystals would react in time, or whether this interface could be grown. Other faces, endings or oxygen contents can give very different values."], "caution": "Some of these results are doubtful; see the notes after them.", "substrate": {"formula": "InN", "space_group": "P6_3mc", "lattice_lengths_A": [3.54, 3.54, 5.723], "face": "(10-10)", "cells_in_the_ending": 1, "outer_planes_before_relaxing": "InN, InN at 1.0 Å", "on_the_relaxed_bare_face": "each element's outermost atom lies at a depth of 0.0 Å for N and 0.3 Å for In", "hse06_gap_eV": 0.68, "r2scan_rvv10_gap_without_spin_orbit_coupling_eV": 0.04, "spin_orbit_coupling_included": true, "bare_ionisation_energy_eV": 5.89, "bare_electron_affinity_eV": 5.21}, "film": {"formula": "W", "space_group": "Im-3m", "lattice_lengths_A": [3.159, 3.159, 3.159], "face": "(110)", "cells_in_the_ending": 1, "outer_planes_before_relaxing": "W, W at 2.2 Å", "note": "The lattice lengths are the unstrained crystal's, and the bare levels the strained film's.", "bare_work_function_eV": 4.88}, "fit": "11 cells of W(110) on 4 of InN(10-10), with [3-3-1] along [1-210], in 81.0 Å² and 194 atoms; the film is strained by +4.0% and +0.4% in the plane and −1.5% along its normal", "values": {"electron_barrier_eV": -0.64, "hole_barrier_eV": 1.32, "work_of_separation_J_per_m2": 3.17, "shortest_distance_across_A": 1.94, "interface_dipole_eV": 0.31}, "standard_errors": {"electron_barrier_eV": 0.64, "hole_barrier_eV": 0.64, "interface_dipole_eV": 0.64}, "definitions": {"electron_barrier_eV": "The substrate's conduction edge less the Fermi level.", "hole_barrier_eV": "The Fermi level less the substrate's valence edge.", "work_of_separation_J_per_m2": "The energy to part the interface into two relaxed slabs, with the film still strained.", "shortest_distance_across_A": "The shortest distance between an atom of the substrate and one of the film.", "interface_dipole_eV": "How far joining raises the film's levels against the substrate's, from where a common vacuum level puts them.", "standard_errors": "Rough allowances for tied endings, a field in a slab, charge in r²SCAN's bands or a semimetal's gap on the k-mesh. They aren't statistical, and leave out the method's own error."}, "search": ["the learned potential PET-MAD, with D3's dispersion, relaxed 32 placings, and has a work of separation of 3.04 J/m² for this one", "InN ends, before relaxing and in one cell of its face, in InN, InN at 1.0 Å"], "other_endings": [], "bonding": "shortest distance across 1.94 Å (W–N, the film's atom first); contacts within 1.17 times their covalent radii and 0.7 Å of both atoms' shortest: W–N 11.1 per nm² at 1.94–2.39 Å, W–In 8.6 per nm² at 2.69–3.21 Å", "structure": {"cell_A": [[7.081, 0.0, 0.0], [0.0, 11.446, 0.0], [0.0, 0.0, 50.4]], "symbols": "In N In N In N In N In N In N In N In N In N In N In N In N In N In N In N In N In N In N In N In N In N In N In N In N In N In N In N In N In N In N In N In N In N In N In N In N In N In N In N In N In N In N In N In N In N In N In N In N In N In N In N In N In N In N In N In N In N In N In N In N In N In N In N In N W W W W W W W W W W W W W W W W W W W W W W W W W W W W W W W W W W W W W W W W W W W W W W W W W W W W W W W W W W W W W W W W W W", "substrate_atoms": 128, "positions_from_the_learned_potential_A": [[1.77, 11.27, 7.64], [1.77, 3.54, 7.35], [7.08, 2.88, 8.28], [7.08, 0.72, 8.37], [3.54, 11.44, 10.47], [3.54, 3.56, 10.4], [1.77, 2.89, 11.42], [1.77, 0.71, 11.43], [1.77, 0.01, 13.48], [1.77, 3.57, 13.48], [0.0, 2.87, 14.5], [0.0, 0.7, 14.5], [3.54, 0.01, 16.54], [3.54, 3.57, 16.54], [1.77, 2.87, 17.56], [1.77, 0.7, 17.56], [1.77, 0.01, 19.61], [1.77, 3.57, 19.61], [0.0, 2.87, 20.63], [0.0, 0.7, 20.63], [3.54, 0.01, 22.67], [3.54, 3.57, 22.67], [1.77, 2.87, 23.7], [1.77, 0.7, 23.7], [1.78, 0.02, 25.73], [1.8, 3.59, 25.72], [0.03, 2.9, 26.68], [0.02, 0.73, 26.8], [3.48, 0.0, 28.84], [3.63, 3.58, 28.74], [1.86, 3.05, 29.84], [1.83, 0.56, 30.25], [1.77, 5.55, 7.64], [1.77, 9.26, 7.35], [7.08, 8.6, 8.28], [7.08, 6.45, 8.37], [3.54, 5.71, 10.47], [3.54, 9.28, 10.4], [1.77, 8.61, 11.42], [1.77, 6.44, 11.43], [1.77, 5.73, 13.48], [1.77, 9.29, 13.48], [0.0, 8.6, 14.5], [0.0, 6.43, 14.5], [3.54, 5.73, 16.54], [3.54, 9.29, 16.54], [1.77, 8.6, 17.56], [1.77, 6.43, 17.56], [1.77, 5.73, 19.61], [1.77, 9.29, 19.61], [0.0, 8.6, 20.63], [0.0, 6.43, 20.63], [3.54, 5.73, 22.67], [3.54, 9.29, 22.67], [1.77, 8.6, 23.7], [1.77, 6.43, 23.7], [1.77, 5.74, 25.75], [1.74, 9.3, 25.72], [7.05, 8.58, 26.69], [0.01, 6.42, 26.83], [3.82, 5.79, 28.92], [3.4, 9.31, 28.7], [1.59, 8.89, 29.81], [2.71, 6.28, 30.94], [5.31, 11.27, 7.64], [5.31, 3.54, 7.35], [3.54, 2.88, 8.28], [3.54, 0.72, 8.37], [7.08, 11.44, 10.47], [7.08, 3.56, 10.4], [5.31, 2.89, 11.42], [5.31, 0.71, 11.43], [5.31, 0.01, 13.48], [5.31, 3.57, 13.48], [3.54, 2.87, 14.5], [3.54, 0.7, 14.5], [7.08, 0.01, 16.54], [7.08, 3.57, 16.54], [5.31, 2.87, 17.56], [5.31, 0.7, 17.56], [5.31, 0.01, 19.61], [5.31, 3.57, 19.61], [3.54, 2.87, 20.63], [3.54, 0.7, 20.63], [7.08, 0.01, 22.67], [7.08, 3.57, 22.67], [5.31, 2.87, 23.7], [5.31, 0.7, 23.7], [5.31, 0.02, 25.75], [5.33, 3.58, 25.73], [3.56, 2.89, 26.71], [3.53, 0.72, 26.82], [0.06, 0.06, 28.82], [0.1, 3.57, 28.71], [5.43, 2.86, 29.72], [5.31, 0.58, 29.87], [5.31, 5.55, 7.64], [5.31, 9.26, 7.35], [3.54, 8.6, 8.28], [3.54, 6.45, 8.37], [7.08, 5.71, 10.47], [7.08, 9.28, 10.4], [5.31, 8.61, 11.42], [5.31, 6.44, 11.43], [5.31, 5.73, 13.48], [5.31, 9.29, 13.48], [3.54, 8.6, 14.5], [3.54, 6.43, 14.5], [7.08, 5.73, 16.54], [7.08, 9.29, 16.54], [5.31, 8.6, 17.56], [5.31, 6.43, 17.56], [5.31, 5.73, 19.61], [5.31, 9.29, 19.61], [3.54, 8.6, 20.63], [3.54, 6.43, 20.63], [7.08, 5.73, 22.67], [7.08, 9.29, 22.67], [5.31, 8.6, 23.7], [5.31, 6.43, 23.7], [5.31, 5.74, 25.74], [5.27, 9.3, 25.73], [3.5, 8.58, 26.69], [3.54, 6.42, 26.83], [7.07, 5.8, 28.95], [6.94, 9.38, 28.67], [5.15, 8.58, 29.72], [5.26, 5.25, 31.05], [0.05, 4.14, 43.05], [0.38, 2.59, 40.94], [0.06, 4.15, 38.74], [0.37, 2.58, 36.54], [0.03, 4.13, 34.34], [0.25, 2.62, 32.27], [1.99, 6.23, 43.05], [2.31, 4.67, 40.94], [1.99, 6.23, 38.74], [2.3, 4.66, 36.55], [2.02, 6.22, 34.4], [2.2, 4.72, 32.18], [2.63, 3.1, 43.05], [2.95, 1.54, 40.94], [2.63, 3.11, 38.74], [2.93, 1.53, 36.53], [2.61, 3.07, 34.35], [2.88, 1.53, 32.11], [4.56, 5.19, 43.05], [4.89, 3.63, 40.94], [4.56, 5.19, 38.74], [4.88, 3.62, 36.55], [4.54, 5.22, 34.38], [4.78, 3.69, 32.26], [6.49, 7.27, 43.05], [6.82, 5.71, 40.94], [6.49, 7.27, 38.74], [6.82, 5.71, 36.55], [6.52, 7.27, 34.36], [6.83, 5.73, 32.2], [1.34, 9.35, 43.05], [1.67, 7.79, 40.94], [1.34, 9.35, 38.74], [1.67, 7.8, 36.54], [1.37, 9.37, 34.35], [1.68, 7.68, 32.2], [3.92, 8.31, 43.05], [4.24, 6.75, 40.94], [3.92, 8.31, 38.74], [4.25, 6.76, 36.55], [3.93, 8.34, 34.33], [4.29, 6.74, 32.12], [5.85, 10.39, 43.05], [6.17, 8.83, 40.94], [5.85, 10.39, 38.74], [6.18, 8.84, 36.54], [5.89, 10.4, 34.32], [6.26, 8.87, 32.25], [0.7, 1.02, 43.05], [1.02, 10.91, 40.94], [0.7, 1.03, 38.74], [1.04, 10.91, 36.52], [0.66, 1.01, 34.27], [1.07, 10.95, 32.06], [3.27, 11.43, 43.05], [3.6, 9.87, 40.94], [3.27, 11.43, 38.74], [3.61, 9.88, 36.53], [3.3, 11.43, 34.26], [3.65, 9.8, 32.22], [5.2, 2.06, 43.05], [5.53, 0.5, 40.94], [5.21, 2.07, 38.74], [5.52, 0.51, 36.52], [5.16, 2.03, 34.36], [5.45, 0.51, 31.79]], "relaxed_positions_A": [[1.77, 11.27, 7.64], [1.77, 3.54, 7.35], [7.08, 2.88, 8.28], [7.08, 0.72, 8.37], [3.54, 11.44, 10.47], [3.54, 3.56, 10.4], [1.77, 2.89, 11.42], [1.77, 0.71, 11.43], [1.77, 0.01, 13.48], [1.77, 3.57, 13.48], [0.0, 2.87, 14.5], [0.0, 0.7, 14.5], [3.54, 0.01, 16.54], [3.54, 3.57, 16.54], [1.77, 2.87, 17.56], [1.77, 0.7, 17.56], [1.77, 0.01, 19.61], [1.77, 3.57, 19.61], [0.0, 2.87, 20.63], [0.0, 0.7, 20.63], [3.54, 0.01, 22.67], [3.54, 3.57, 22.67], [1.77, 2.87, 23.7], [1.77, 0.7, 23.7], [1.77, 0.03, 25.75], [1.8, 3.58, 25.7], [0.02, 2.92, 26.69], [0.01, 0.75, 26.8], [3.47, -0.0, 28.87], [3.64, 3.62, 28.76], [1.84, 3.11, 29.84], [1.81, 0.48, 30.32], [1.77, 5.55, 7.64], [1.77, 9.26, 7.35], [7.08, 8.6, 8.28], [7.08, 6.45, 8.37], [3.54, 5.71, 10.47], [3.54, 9.28, 10.4], [1.77, 8.61, 11.42], [1.77, 6.44, 11.43], [1.77, 5.73, 13.48], [1.77, 9.29, 13.48], [0.0, 8.6, 14.5], [0.0, 6.43, 14.5], [3.54, 5.73, 16.54], [3.54, 9.29, 16.54], [1.77, 8.6, 17.56], [1.77, 6.43, 17.56], [1.77, 5.73, 19.61], [1.77, 9.29, 19.61], [0.0, 8.6, 20.63], [0.0, 6.43, 20.63], [3.54, 5.73, 22.67], [3.54, 9.29, 22.67], [1.77, 8.6, 23.7], [1.77, 6.43, 23.7], [1.76, 5.75, 25.76], [1.73, 9.32, 25.71], [7.03, 8.59, 26.69], [-0.0, 6.43, 26.8], [3.92, 5.81, 28.95], [3.35, 9.32, 28.71], [1.52, 8.8, 29.76], [2.8, 6.24, 31.0], [5.31, 11.27, 7.64], [5.31, 3.54, 7.35], [3.54, 2.88, 8.28], [3.54, 0.72, 8.37], [7.08, 11.44, 10.47], [7.08, 3.56, 10.4], [5.31, 2.89, 11.42], [5.31, 0.71, 11.43], [5.31, 0.01, 13.48], [5.31, 3.57, 13.48], [3.54, 2.87, 14.5], [3.54, 0.7, 14.5], [7.08, 0.01, 16.54], [7.08, 3.57, 16.54], [5.31, 2.87, 17.56], [5.31, 0.7, 17.56], [5.31, 0.01, 19.61], [5.31, 3.57, 19.61], [3.54, 2.87, 20.63], [3.54, 0.7, 20.63], [7.08, 0.01, 22.67], [7.08, 3.57, 22.67], [5.31, 2.87, 23.7], [5.31, 0.7, 23.7], [5.3, 0.03, 25.77], [5.31, 3.58, 25.71], [3.55, 2.92, 26.74], [3.52, 0.74, 26.84], [0.03, 0.06, 28.84], [0.09, 3.62, 28.69], [5.46, 2.89, 29.74], [5.3, 0.61, 29.9], [5.31, 5.55, 7.64], [5.31, 9.26, 7.35], [3.54, 8.6, 8.28], [3.54, 6.45, 8.37], [7.08, 5.71, 10.47], [7.08, 9.28, 10.4], [5.31, 8.61, 11.42], [5.31, 6.44, 11.43], [5.31, 5.73, 13.48], [5.31, 9.29, 13.48], [3.54, 8.6, 14.5], [3.54, 6.43, 14.5], [7.08, 5.73, 16.54], [7.08, 9.29, 16.54], [5.31, 8.6, 17.56], [5.31, 6.43, 17.56], [5.31, 5.73, 19.61], [5.31, 9.29, 19.61], [3.54, 8.6, 20.63], [3.54, 6.43, 20.63], [7.08, 5.73, 22.67], [7.08, 9.29, 22.67], [5.31, 8.6, 23.7], [5.31, 6.43, 23.7], [5.3, 5.75, 25.76], [5.25, 9.32, 25.71], [3.48, 8.58, 26.7], [3.51, 6.42, 26.82], [7.06, 5.86, 28.97], [6.88, 9.4, 28.65], [5.12, 8.55, 29.71], [5.35, 5.24, 31.07], [0.1, 4.12, 43.07], [0.43, 2.56, 40.96], [0.1, 4.12, 38.76], [0.42, 2.54, 36.56], [0.09, 4.09, 34.37], [0.34, 2.6, 32.26], [2.03, 6.2, 43.07], [2.36, 4.64, 40.96], [2.04, 6.2, 38.76], [2.35, 4.63, 36.57], [2.05, 6.2, 34.41], [2.26, 4.69, 32.21], [2.68, 3.08, 43.07], [3.0, 1.52, 40.96], [2.68, 3.08, 38.76], [2.98, 1.51, 36.54], [2.66, 3.06, 34.37], [2.95, 1.54, 32.13], [4.61, 5.16, 43.07], [4.93, 3.6, 40.96], [4.61, 5.16, 38.76], [4.93, 3.58, 36.57], [4.59, 5.18, 34.42], [4.87, 3.66, 32.29], [6.54, 7.24, 43.07], [6.86, 5.68, 40.96], [6.54, 7.24, 38.76], [6.87, 5.69, 36.57], [6.55, 7.25, 34.38], [6.89, 5.69, 32.25], [1.39, 9.32, 43.07], [1.72, 7.76, 40.96], [1.39, 9.32, 38.76], [1.71, 7.78, 36.57], [1.4, 9.32, 34.35], [1.72, 7.64, 32.18], [3.96, 8.28, 43.07], [4.29, 6.72, 40.96], [3.97, 8.28, 38.76], [4.29, 6.73, 36.58], [3.95, 8.3, 34.34], [4.36, 6.69, 32.18], [5.9, 10.36, 43.07], [6.22, 8.8, 40.96], [5.9, 10.36, 38.76], [6.22, 8.82, 36.55], [5.93, 10.37, 34.33], [6.28, 8.84, 32.25], [0.75, 1.0, 43.07], [1.07, 10.88, 40.96], [0.75, 1.0, 38.76], [1.09, 10.89, 36.53], [0.71, 0.97, 34.3], [1.11, 10.92, 32.04], [3.32, 11.4, 43.07], [3.65, 9.84, 40.96], [3.32, 11.4, 38.76], [3.65, 9.85, 36.55], [3.34, 11.41, 34.28], [3.67, 9.8, 32.23], [5.25, 2.04, 43.07], [5.58, 0.48, 40.96], [5.25, 2.04, 38.76], [5.57, 0.47, 36.54], [5.22, 2.01, 34.37], [5.49, 0.48, 31.82]], "largest_force_eV_per_A": 0.072}, "notes_on_the_results": {"known_limit": "Against measurements of liquid metals on crystals with a gap, this method's works of separation did worse than predicting no change. They are those of ideal, clean faces, and can be many times the measured ones, above all on diamond, SiC and nitrides. ", "warnings": ["r²SCAN all but closes InN's gap, so its edges are less sure.", "The Fermi level has reached r²SCAN's own conduction band, whose carriers hold it back, so the barriers are less sure. The edges are read just behind the relaxed atoms.", "A negative barrier's size isn't reliable, since the edges were corrected after the charge had settled, and the k-mesh misses the band's extremum. It means that there is little or no barrier, and that the other is about the gap.", "The joined cell has rearranged, moving an atom of N in InN by 1.7 Å, and another search could end elsewhere.", "The crystals have begun to react or mix, and the values include that. These atoms have lost at least half of their shortest bonds to their own crystal, and are bonded to the other: 1 N of InN (from In to W)."]}, "run_times": ["structure search with the learned potential PET-MAD and D3 (194 atoms): 442 s on 16 vCPUs (AMD EPYC).", "r²SCAN+rVV10 potentials and edges of a bulk crystal in our DFT code (4 atoms): 4 s on 16 vCPUs (AMD EPYC).", "HSE06 band edges of a bulk crystal in our DFT code (4 atoms): 6 s on 16 vCPUs (AMD EPYC).", "r²SCAN+rVV10 relaxation of a slab in our DFT code, 3 runs (66 to 194 atoms): 65 to 921 s each on 16 vCPUs (AMD EPYC, Intel Xeon).", "r²SCAN+rVV10 single point of a slab in our DFT code (194 atoms): 341 s on 60 vCPUs (AMD EPYC).", "r²SCAN+rVV10 single point of a slab in our DFT code, 2 runs (66 to 128 atoms): 63 to 142 s each on 16 vCPUs (AMD EPYC)."]}